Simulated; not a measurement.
{"material": "amorphous Si₄₂Y₄₁Ti₉Sc₈ oxynitride with 23% N", "family": "silicate, aluminate and oxynitride glasses", "design": {"Al": 0, "Mg": 0, "Sr": 0, "La": 0, "Y": 41, "Sc": 8, "Ta": 0, "Ti": 9, "nitrogen": 23}, "nominal_atomic_percent": {"Si": 16.32, "Y": 15.93, "Ti": 3.5, "Sc": 3.11, "O": 47.09, "N": 14.06}, "method": "One small cell of this glass, which a learned potential quenched from the melt. r²SCAN in the DFT code relaxed the atoms without spin, in a cell whose volume the potential had set, and HSE06 was run on the result. A gap lies between a cell's highest filled and lowest empty levels at Γ, so tail and defect states count. The formation energy is from the elements' crystals and O₂ and N₂ molecules, with no correction. The quench is many orders of magnitude faster than any real melt's, and the glass has no hydrogen or pores, so a deposited film may be denser or lighter. This composition may crystallise, unmix or lose nitrogen when it is really melted.", "check_against_measurements": "None of these values has been checked against measurements.", "atoms_in_the_cell": {"N": 12, "O": 38, "Sc": 3, "Si": 13, "Ti": 3, "Y": 13}, "shows_crystalline_order": false, "formation_energy_ev_per_atom": -2.879, "r2scan_gap_ev": 2.776, "hse06_gap_ev": 3.83, "relaxation": {"converged": true, "steps": 9, "energy_change_ev": -0.18, "largest_force_left_ev_per_angstrom": 0.045}, "structure_from_the_learned_potential": {"cubic_cell_side_angstrom": 10.235, "positions_angstrom": {"N": [[0.295, 8.12, 3.028], [1.867, 9.57, 7.843], [9.305, 3.316, 4.334], [4.629, 0.221, 7.76], [1.084, 5.024, 2.5], [3.177, 6.991, 3.191], [6.268, 3.857, 0.729], [2.333, 6.735, 0.618], [6.706, 8.158, 7.221], [6.304, 7.57, 4.456], [3.788, 9.895, 2.445], [0.143, 2.333, 7.063]], "O": [[5.928, 10.172, 4.273], [8.384, 9.332, 4.338], [9.708, 0.575, 2.57], [3.526, 6.04, 6.569], [8.686, 6.768, 6.051], [5.249, 3.44, 7.006], [6.464, 2.897, 3.757], [1.271, 4.359, 8.601], [3.378, 9.281, 4.999], [8.207, 5.605, 3.127], [4.65, 1.664, 0.803], [9.428, 10.142, 8.462], [2.454, 1.936, 1.924], [0.611, 9.932, 4.934], [2.958, 10.186, 10.116], [7.725, 3.379, 6.768], [0.867, 1.866, 9.615], [0.374, 6.923, 8.392], [5.501, 6.51, 0.42], [6.886, 9.033, 2.103], [8.684, 3.081, 1.633], [4.194, 4.537, 9.305], [3.899, 4.826, 1.642], [0.605, 4.714, 5.989], [7.123, 0.687, 7.229], [7.479, 1.618, 9.951], [4.092, 1.496, 4.638], [0.266, 9.228, 0.446], [8.402, 7.518, 10.2], [8.735, 3.653, 9.328], [1.226, 7.33, 5.459], [4.147, 4.459, 4.349], [6.461, 9.356, 9.449], [7.033, 5.397, 8.29], [6.33, 5.604, 5.898], [1.589, 2.599, 4.834], [3.928, 8.072, 8.995], [2.763, 2.383, 7.726]], "Sc": [[8.588, 1.82, 8.13], [6.769, 7.253, 9.203], [4.527, 6.387, 4.795]], "Si": [[3.377, 0.796, 1.278], [7.07, 7.156, 5.908], [1.258, 2.778, 8.32], [0.204, 3.163, 5.556], [5.046, 4.948, 0.399], [2.512, 5.8, 2.046], [6.911, 8.923, 3.697], [4.293, 10.201, 4.003], [6.201, 9.67, 7.842], [7.732, 3.155, 0.291], [9.853, 9.6, 3.62], [6.543, 4.475, 7.056], [3.433, 9.535, 8.535]], "Ti": [[7.95, 3.853, 3.211], [1.952, 8.181, 4.06], [0.831, 10.234, 9.345]], "Y": [[9.466, 5.153, 7.859], [2.569, 6.275, 8.617], [0.524, 2.678, 2.542], [4.78, 2.356, 8.989], [2.256, 0.751, 6.045], [4.529, 3.041, 2.766], [8.195, 9.78, 0.553], [4.08, 8.067, 1.09], [0.094, 7.065, 0.888], [3.036, 4.056, 6.073], [6.214, 1.829, 5.603], [10.124, 8.451, 6.904], [10.054, 5.94, 4.23]]}}, "structure_relaxed_by_dft": {"cubic_cell_side_angstrom": 10.235, "positions_angstrom": {"N": [[0.295, 8.122, 3.023], [1.85, 9.556, 7.856], [9.323, 3.31, 4.318], [4.615, 0.197, 7.784], [1.073, 4.982, 2.475], [3.121, 6.966, 3.198], [6.229, 3.828, 0.634], [2.319, 6.709, 0.603], [6.739, 8.17, 7.232], [6.334, 7.578, 4.47], [3.827, 9.88, 2.46], [0.14, 2.354, 7.071]], "O": [[5.943, 10.179, 4.31], [8.432, 9.333, 4.428], [9.661, 0.565, 2.552], [3.526, 6.042, 6.517], [8.685, 6.728, 6.073], [5.246, 3.452, 6.999], [6.436, 2.946, 3.758], [1.281, 4.367, 8.59], [3.398, 9.271, 5.001], [8.192, 5.576, 3.113], [4.63, 1.659, 0.786], [9.428, 10.147, 8.455], [2.459, 1.894, 1.964], [0.67, 9.936, 4.888], [2.941, 10.13, 10.159], [7.709, 3.397, 6.767], [0.85, 1.883, 9.636], [0.349, 6.919, 8.371], [5.495, 6.516, 0.424], [6.978, 9.071, 2.172], [8.693, 3.126, 1.604], [4.155, 4.58, 9.281], [3.897, 4.82, 1.633], [0.64, 4.699, 5.963], [7.099, 0.7, 7.253], [7.538, 1.622, 9.943], [4.095, 1.506, 4.648], [0.276, 9.258, 0.45], [8.408, 7.563, 10.216], [8.745, 3.67, 9.305], [1.2, 7.332, 5.467], [4.129, 4.487, 4.33], [6.448, 9.341, 9.465], [7.036, 5.409, 8.302], [6.304, 5.611, 5.916], [1.592, 2.56, 4.834], [3.934, 8.047, 8.984], [2.756, 2.37, 7.762]], "Sc": [[8.584, 1.825, 8.117], [6.787, 7.262, 9.231], [4.513, 6.402, 4.775]], "Si": [[3.391, 0.768, 1.294], [7.064, 7.141, 5.927], [1.253, 2.783, 8.331], [0.227, 3.151, 5.547], [5.026, 4.967, 0.37], [2.492, 5.778, 2.038], [6.96, 8.938, 3.755], [4.31, 10.205, 4.019], [6.194, 9.659, 7.86], [7.738, 3.172, 0.264], [9.864, 9.609, 3.611], [6.531, 4.496, 7.075], [3.415, 9.507, 8.553]], "Ti": [[7.959, 3.847, 3.197], [1.93, 8.185, 4.079], [0.808, 0.01, 9.34]], "Y": [[9.48, 5.142, 7.803], [2.554, 6.285, 8.607], [0.527, 2.686, 2.488], [4.788, 2.377, 9.006], [2.278, 0.736, 6.054], [4.52, 3.046, 2.748], [8.204, 9.772, 0.569], [4.043, 8.043, 1.086], [0.103, 7.09, 0.906], [3.06, 4.059, 6.069], [6.231, 1.857, 5.588], [10.078, 8.439, 6.885], [10.056, 5.924, 4.197]]}}, "run_times": ["a learned potential's quench at 7 K/ps in LAMMPS, 4 melts to a run, 4 runs (399 atoms): 2,238 to 3,639 s each on 4 vCPUs (AMD EPYC, Intel Xeon).", "a learned potential's quench of 6 small cells in LAMMPS (80 atoms): 216 s on 4 vCPUs (AMD EPYC).", "r²SCAN relaxation, 6 runs (80 to 82 atoms): 39 to 154 s each on 16 vCPUs (AMD EPYC, Intel Xeon).", "r²SCAN single point, 6 runs (80 to 82 atoms): 8 to 14 s each on 16 vCPUs (Intel Xeon).", "HSE06 single point, 6 runs (80 to 82 atoms): 16 to 37 s each on 16 vCPUs (Intel Xeon)."]}